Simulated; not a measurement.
{"formula": "Fr4Ca3Br10", "space_group": "I4/mmm", "property": "relaxed structure and formation energy", "method": {"name": "r²SCAN+rVV10", "program": "dft", "known_error": "On compounds with a large volume per atom in our tests, it missed measured formation enthalpies by 0.06 eV per atom and volumes by 1.7% on average."}, "notes": ["A learned potential took the relaxation's first steps, and DFT finished it. No distortion of lower symmetry was looked for, except any that an order of spins or orbitals brings, so the crystal may be unstable against one.", "The values with spin–orbit coupling rest on a further run, with no atom moved. All the others leave it out.", "The hull is built from a list of measured and predicted phases of these elements, in the same method. Most of those were relaxed by a learned potential and then loosely by DFT, which in a few left the potential's cell as it was.", "A label such as Fr1 counts that element's sites, in the structure's order.", "The formation energy is relative to bcc Fr (a calculated form, as the solid has never been made), fcc Ca and solid Br₂.", "Our list of phases has no other structure of this formula, so none was compared.", "Nearly all the compounds of Fr from which the hull is built are copies of like elements' compounds, so a missing competing phase is likelier than usual.", "Francium has no stable isotope, so this crystal is radioactive.", "The gap of a halide in r²SCAN+rVV10 is typically 25 to 35% too narrow, by our tests."], "structure": {"cell": {"a": 5.663, "c": 40.749}, "sites": [["Fr", "4e", 0, 0, 0.2993], ["Fr", "4e", 0, 0, 0.4317], ["Ca", "2a", 0, 0, 0], ["Ca", "4e", 0, 0, 0.1403], ["Br", "4c", 0, 0.5, 0], ["Br", "4e", 0, 0, 0.0698], ["Br", "4e", 0, 0, 0.21], ["Br", "8g", 0, 0.5, 0.1373]], "relaxed_in": "r²SCAN+rVV10", "before_relaxation": {"source": "a guess, made by putting other elements into another crystal's structure, with its cell estimated from like compounds, by learned potentials and a fit to DFT's volumes", "space_group": "I4/mmm", "cell": {"a": 5.781, "c": 41.34}, "sites": [["Fr", "4e", 0, 0, 0.3008], ["Fr", "4e", 0, 0, 0.4319], ["Ca", "2a", 0, 0, 0], ["Ca", "4e", 0, 0, 0.1405], ["Br", "4c", 0, 0.5, 0], ["Br", "4e", 0, 0, 0.0699], ["Br", "4e", 0, 0, 0.2106], ["Br", "8g", 0, 0.5, 0.1371]]}}, "values": {"formation_energy_eV_per_atom": -2.208, "energy_above_hull_meV_per_atom": 2, "band_gap_eV": 4.79, "gap_is_direct": false, "least_direct_gap_eV": 4.97, "density_g_per_cm3": 4.6, "volume_Å3_per_atom": 38.44, "magnetic_order": "none", "formation_energy_with_spin_orbit_eV_per_atom": -2.205, "band_gap_with_spin_orbit_eV": 4.71, "least_direct_gap_with_spin_orbit_eV": 4.77, "dimensions_of_bonding": 3, "is_polar": false, "nearest_neighbours_Å": {"Ca–Br": 2.83, "Fr–Br": 3.64}, "neighbours": {"Fr1": "9 Br (1 at 3.64, 4 at 3.83 and 4 at 4.02 Å)", "Fr2": "12 Br (4 at 3.97, 4 at 3.99 and 4 at 4.00 Å) [FrBr₁₂ cuboctahedron]", "Ca1 and Ca2": "6 Br at 2.83 to 2.88 Å [CaBr₆ octahedron]", "Br1, Br2 and Br4": "2 Ca at 2.83 to 2.88 Å (175 to 180° apart) and 4 Fr at 3.83 to 4.00 Å", "Br3": "1 Ca at 2.84 Å and 5 Fr (1 at 3.64 and 4 at 4.02 Å)"}, "lowest_mixture_of_other_formulas": [{"formula": "FrCaBr3", "space_group": "Pm-3m", "share_of_atoms": 0.882, "formation_energy_eV_per_atom": -2.239, "structure_is_by_analogy": true}, {"formula": "FrBr", "space_group": "Pm-3m", "share_of_atoms": 0.118, "formation_energy_eV_per_atom": -1.992, "structure_is_by_analogy": true}], "energy_above_that_mixture_meV_per_atom": 2}, "notes_on_the_results": {"notes": ["Through its 6 Br, Ca1 shares corners with 6 Ca (Ca–Br–Ca 180°). Through its 6 Br, Ca2 shares corners with 5 Ca (Ca–Br–Ca 175 to 180°). That count leaves out Fr.", "The relaxed crystal is itself among the listed phases, one built by analogy with a form of Cs₄Ca₃Br₁₀.", "No moments survive from a start with parallel spins.", "The band gap is indirect, from the zone-boundary point k = (0.5, 0.5, 0) to Γ. The least direct gap lies at Γ. Here k is in the reciprocal axes of the conventional cell."]}, "run_times": {"relaxation_and_ground_state": ["The learned potential PET-MAD, first guess at the structure, which DFT may not use (17 atoms): 11 s on 4 vCPUs (AMD EPYC).", "r²SCAN+rVV10 single point, 2 runs (17 atoms, 25 k-points): 48 s and 1.8 min (spin-polarised) on 4 vCPUs (Intel Xeon).", "r²SCAN+rVV10 relaxation, 2 runs (17 atoms): 50 s (81 k-points, 2 steps) and 95 s (25 k-points, 8 steps) on 16 vCPUs (Intel Xeon).", "r²SCAN+rVV10 single point with band energies, 2 runs (17 atoms, 25 k-points): 24 s (bands at 35 k-points) and 33 s (bands at 26 k-points) on 16 vCPUs (Intel Xeon).", "r²SCAN+rVV10+SOC single point with band energies (17 atoms, 25 k-points, bands at 9 k-points): 2.0 min on 16 vCPUs (Intel Xeon).", "Together these used 98 vCPU-minutes."]}}